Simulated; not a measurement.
{"material": "Pm-3m YAg(110) on Fd-3m Bi₂Sn₂O₇(110)", "family": "metals on semiconductors and insulators", "design": {"substrate": "Bi2Sn2O7", "film": "YAg", "fit": 1}, "method": "One abrupt interface between two stoichiometric slabs in vacuum, at 0 K, with the film strained to the substrate. Indices are on the axes of each space group's standard setting. Each crystal was relaxed beforehand in r²SCAN+rVV10 in VASP. The learned potential PET-MAD ranked its faces and endings, and with D3 chose the arrangement, and but for magnetic metals and some other magnets set the film's thinning and inner displacements and each slab's far face, which DFT holds as they are. r²SCAN+rVV10 in our DFT code (PAW, 480 eV, dipole correction) relaxed up to 6 Å on each side of the interface, and the same atoms of each slab alone, for up to three pairs of endings. The values are those of the pair with the highest work of separation less the cost of its two cuts, which is the potential's less what the bare slabs gain in DFT. Band edges are those of the unstrained bulk crystals in HSE06, plus any spin–orbit shift, lined up by the atoms' potentials in each slab's middle, and followed to the interface along any field there. The spin–orbit shifts of Bi₂Sn₂O₇ are HSE06's own, on that build. They're how far the whole zone's edges move, against the mean potential, when the coupling is turned on.", "check_against_measurements": {"summary": "The barriers were compared with published measurements on 249 pairs, whatever face was measured and with a pair's two barriers related by its measured gap, and were 0.45 eV off for electrons and 0.53 for holes (root mean square), with the largest misses on wide gaps. Their differences between two substrates under one metal beat predicting none, though for electrons only narrowly without the gaps of over 5 eV, but those between two metals on one substrate didn't: they were 0.44 eV off against 0.38, though 70% of those measured at 0.2 eV or more had the right sign. The works were compared with those of 62 pairs, mostly from liquid drops on ceramics or glass and then raised by 28% (the median by which the solid metals' calculated surface energies exceed their liquids' measured surface tensions), and were 0.76 J/m² too high on average, most of all on nitrides, SiC and diamond, and their differences were worse than predicting none (1.04 against 0.54 J/m²). The dipole is unchecked. Where two metals' barriers were calculated to differ by 0.65 eV or more, the measured difference was typically a third of that, so a ranking of metals is the calculation's, and may not hold in real contacts. The 25 electron barriers that were calculated at 0.6 eV or less, with 1.5 eV or more for holes, were 0.5 eV too low on average. About a fifth of the library was added after this comparison: most of its magnets, ordered alloys and semimetals, every crystal of over 24 atoms, and those with Pr, Nd or a noble gas. Eleven electron barriers with those metals, seven of them Cr's, were then 0.77 eV off, or 0.43 without Cr on BN, which was 2.2 eV too low. Three more were stopped unfinished.", "properties": {"electron barrier": {"bar": "missed, with an error in a change of substrate of 0.63 eV, against a bar of 0.40 and 1.31 for predicting no change", "least_change_taken_as_resolved": "0.65 eV"}, "hole barrier": {"bar": "missed, with an error in a change of substrate of 0.80 eV, against a bar of 0.40 and 1.71 for predicting no change", "least_change_taken_as_resolved": "0.8 eV"}}, "failed": {"a barrier's change between two metals on one substrate": "an error of 0.44 eV, against a bar of 0.40 and 0.38 for predicting no change", "work of separation": "an error in a change of 1.04 J/m², against a bar of 0.45 and 0.54 for predicting no change"}}, "known_limit": "Against measurements of liquid metals on crystals with a gap, this method's works of separation did worse than predicting no change. They are those of ideal, clean faces, and can be many times the measured ones, above all on diamond, SiC and nitrides. Our DFT code often warns that a k-mesh, which is shifted off Γ, lacks the crystal's symmetry. For 107 bulk crystals with that warning, the HSE06 gaps were within 0.1 eV of VASP's. Its effect on the slabs is untested.", "warnings": ["Nothing tests how far the two crystals would react in time, or whether this interface could be grown. Other faces, endings or oxygen contents can give very different values."], "caution": "Some of these results are doubtful; see the notes after them.", "substrate": {"formula": "Bi2Sn2O7", "space_group": "Fd-3m", "lattice_lengths_A": [10.61, 10.61, 10.61], "face": "(110)", "cells_in_the_ending": 1, "outer_planes_before_relaxing": "O₂, BiSn at 0.3 Å, O₂ at 0.7 Å, Bi₂Sn₂O₆ at 2.2 Å (the cut goes through a plane of O₄, and leaves it partly filled, with O₂)", "on_the_relaxed_bare_face": "each element's outermost atom lies at a depth of 0.0 Å for O, 0.4 Å for Bi and 0.6 Å for Sn", "hse06_gap_eV": 3.37, "r2scan_rvv10_gap_without_spin_orbit_coupling_eV": 3.09, "spin_orbit_coupling_included": true, "bare_ionisation_energy_eV": 7.22, "bare_electron_affinity_eV": 3.85}, "film": {"formula": "YAg", "space_group": "Pm-3m", "lattice_lengths_A": [3.61, 3.61, 3.61], "face": "(110)", "cells_in_the_ending": 1, "outer_planes_before_relaxing": "YAg, YAg at 2.6 Å", "on_the_relaxed_bare_face": "each element's outermost atom lies at a depth of 0.0 Å for Y and 0.1 Å for Ag", "note": "The lattice lengths are the unstrained crystal's, and the bare levels the strained film's.", "bare_work_function_eV": 3.34}, "fit": "4 cells of YAg(110) on 1 of Bi₂Sn₂O₇(110), with [001] along [1-10], in 79.6 Å² and 150 atoms; the film is strained by +3.9% and +3.9% in the plane and −3.3% along its normal", "values": {"electron_barrier_eV": 0.55, "hole_barrier_eV": 2.82, "work_of_separation_J_per_m2": 3.44, "shortest_distance_across_A": 2.1, "interface_dipole_eV": -1.06}, "standard_errors": {}, "definitions": {"electron_barrier_eV": "The substrate's conduction edge less the Fermi level.", "hole_barrier_eV": "The Fermi level less the substrate's valence edge.", "work_of_separation_J_per_m2": "The energy to part the interface into two relaxed slabs, with the film still strained.", "shortest_distance_across_A": "The shortest distance between an atom of the substrate and one of the film.", "interface_dipole_eV": "How far joining raises the film's levels against the substrate's, from where a common vacuum level puts them."}, "search": ["the learned potential PET-MAD, with D3's dispersion, relaxed 32 placings, and has a work of separation of 3.44 J/m² for this one", "Bi₂Sn₂O₇ ends, before relaxing and in one cell of its face, in O₂, BiSn at 0.3 Å, O₂ at 0.7 Å, Bi₂Sn₂O₆ at 2.2 Å (the cut goes through a plane of O₄, and leaves it partly filled, with O₂)", "YAg ends, before relaxing and in one cell of its face, in YAg, YAg at 2.6 Å"], "other_endings": [], "bonding": "shortest distance across 2.10 Å (Y–O, the film's atom first); contacts within 1.17 times their covalent radii and 0.7 Å of both atoms' shortest: Y–O 12.6 per nm² at 2.10–2.24 Å, Ag–O 1.3 per nm² at 2.47 Å, Ag–Sn 1.3 per nm² at 2.94 Å, Ag–Bi 2.5 per nm² at 3.08–3.31 Å, Y–Bi 2.5 per nm² at 3.14–3.35 Å", "structure": {"cell_A": [[7.503, 0.0, 0.0], [0.0, 10.61, 0.0], [0.0, 0.0, 44.8]], "symbols": "O O Bi Sn O O Bi Bi Sn Sn O O O O O O O O O O Bi Bi Sn Sn O O O O Bi Bi Sn Sn O O O O O O O O O O Bi Bi Sn Sn O O O O Bi Bi Sn Sn O O O O O O O O O O Bi Bi Sn Sn O O O O Bi Bi Sn Sn O O O O O O O O O O Bi Bi Sn Sn O O O O Bi Bi Sn Sn O O O O O O O O Bi Sn O O Y Ag Y Ag Y Ag Y Ag Y Ag Y Ag Y Ag Y Ag Y Ag Y Ag Y Ag Y Ag Y Ag Y Ag Y Ag Y Ag Y Ag Y Ag Y Ag Y Ag", "substrate_atoms": 110, "positions_from_the_learned_potential_A": [[5.67, 8.4, 7.0], [1.16, 7.92, 6.93], [3.98, 9.72, 7.31], [7.35, 9.35, 7.48], [1.33, 0.12, 7.68], [5.92, 0.25, 7.74], [1.62, 6.99, 8.75], [5.4, 6.33, 9.43], [1.73, 1.24, 9.28], [5.66, 1.37, 9.39], [3.43, 8.52, 8.98], [7.38, 5.56, 9.35], [7.47, 2.26, 9.3], [3.71, 0.93, 8.87], [0.13, 8.5, 9.31], [4.08, 4.67, 9.2], [1.6, 10.59, 10.85], [2.17, 2.69, 10.68], [5.25, 2.57, 10.92], [5.96, 10.57, 10.79], [0.25, 4.08, 11.01], [3.64, 9.12, 11.22], [7.49, 9.26, 11.2], [3.76, 3.96, 11.08], [5.96, 7.95, 11.5], [5.23, 5.38, 11.46], [2.2, 5.23, 11.53], [1.6, 8.02, 11.54], [5.63, 1.33, 13.02], [1.88, 1.33, 13.02], [5.63, 6.63, 13.02], [1.88, 6.63, 13.02], [0.0, 2.65, 13.02], [3.75, 0.0, 13.02], [3.75, 7.49, 13.02], [0.0, 5.77, 13.02], [3.75, 3.12, 13.02], [0.0, 10.15, 13.02], [5.3, 5.31, 14.57], [5.95, 7.96, 14.57], [1.55, 7.96, 14.57], [2.2, 5.31, 14.57], [3.75, 9.28, 14.9], [0.0, 3.98, 14.9], [3.75, 3.98, 14.9], [0.0, 9.28, 14.9], [2.2, 2.65, 15.23], [1.55, 0.0, 15.23], [5.95, 0.0, 15.23], [5.3, 2.65, 15.23], [1.88, 6.63, 16.77], [5.63, 6.63, 16.77], [1.88, 1.33, 16.77], [5.63, 1.33, 16.77], [3.75, 7.96, 16.77], [0.0, 5.31, 16.77], [0.0, 2.19, 16.77], [3.75, 0.46, 16.77], [0.0, 8.42, 16.77], [3.75, 4.84, 16.77], [1.55, 0.0, 18.32], [2.2, 2.65, 18.32], [5.3, 2.65, 18.32], [5.95, 0.0, 18.32], [0.0, 3.98, 18.65], [3.75, 9.28, 18.65], [0.0, 9.28, 18.65], [3.75, 3.98, 18.65], [5.95, 7.96, 18.98], [5.3, 5.31, 18.98], [2.2, 5.31, 18.98], [1.55, 7.96, 18.98], [5.47, 1.41, 20.43], [1.74, 1.23, 20.32], [5.65, 6.61, 20.5], [1.86, 6.62, 20.5], [7.33, 2.57, 20.53], [3.54, 10.52, 20.57], [3.76, 7.49, 20.61], [0.0, 5.8, 20.45], [3.9, 3.15, 20.57], [0.16, 10.13, 20.58], [5.33, 5.26, 22.05], [5.98, 7.95, 22.02], [1.55, 8.02, 22.01], [2.29, 5.32, 22.02], [3.66, 9.08, 22.36], [7.4, 3.81, 22.56], [3.78, 3.99, 22.48], [7.48, 9.28, 22.47], [2.26, 2.65, 22.76], [1.61, 10.37, 23.19], [5.89, 10.57, 22.72], [5.32, 2.71, 22.98], [2.04, 6.44, 24.09], [5.57, 6.52, 24.1], [1.88, 1.42, 24.25], [5.77, 1.17, 24.34], [3.87, 7.79, 24.32], [0.15, 4.94, 24.49], [0.03, 2.13, 24.05], [3.77, 0.98, 24.88], [7.22, 8.36, 24.37], [3.67, 4.95, 24.32], [1.68, 1.84, 26.3], [5.76, 2.23, 26.45], [4.81, 9.39, 27.92], [7.12, 9.56, 25.99], [5.69, 6.12, 26.46], [1.89, 6.26, 26.44], [7.1, 7.09, 37.87], [1.47, 4.43, 37.75], [7.1, 4.43, 35.44], [1.47, 7.08, 35.52], [7.1, 7.09, 32.99], [1.47, 4.44, 32.99], [7.22, 4.48, 30.42], [1.59, 7.13, 30.42], [0.07, 5.13, 26.57], [2.09, 3.74, 28.42], [7.1, 1.78, 37.87], [1.47, 9.74, 37.75], [7.1, 9.74, 35.44], [1.47, 1.78, 35.52], [7.1, 1.78, 32.99], [1.47, 9.74, 32.99], [7.1, 9.69, 30.51], [1.38, 1.76, 30.52], [7.46, 1.6, 27.59], [1.54, 9.25, 28.09], [3.35, 7.09, 37.87], [5.22, 4.43, 37.75], [3.35, 4.43, 35.44], [5.22, 7.08, 35.52], [3.35, 7.09, 32.99], [5.22, 4.44, 32.99], [3.44, 4.46, 30.74], [5.1, 7.1, 30.61], [3.77, 6.42, 27.35], [5.08, 3.84, 28.42], [3.35, 1.78, 37.87], [5.22, 9.74, 37.75], [3.35, 9.74, 35.44], [5.22, 1.78, 35.52], [3.35, 1.78, 32.99], [5.22, 9.74, 32.99], [3.25, 9.81, 30.58], [5.4, 1.8, 30.5], [3.76, 1.56, 26.99], [6.91, 7.36, 28.58]], "relaxed_positions_A": [[5.67, 8.4, 7.0], [1.16, 7.92, 6.93], [3.98, 9.72, 7.31], [7.35, 9.35, 7.48], [1.33, 0.12, 7.68], [5.92, 0.25, 7.74], [1.62, 6.99, 8.75], [5.4, 6.33, 9.43], [1.73, 1.24, 9.28], [5.66, 1.37, 9.39], [3.43, 8.52, 8.98], [7.38, 5.56, 9.35], [7.47, 2.26, 9.3], [3.71, 0.93, 8.87], [0.13, 8.5, 9.31], [4.08, 4.67, 9.2], [1.6, 10.59, 10.85], [2.17, 2.69, 10.68], [5.25, 2.57, 10.92], [5.96, 10.57, 10.79], [0.25, 4.08, 11.01], [3.64, 9.12, 11.22], [7.49, 9.26, 11.2], [3.76, 3.96, 11.08], [5.96, 7.95, 11.5], [5.23, 5.38, 11.46], [2.2, 5.23, 11.53], [1.6, 8.02, 11.54], [5.63, 1.33, 13.02], [1.88, 1.33, 13.02], [5.63, 6.63, 13.02], [1.88, 6.63, 13.02], [0.0, 2.65, 13.02], [3.75, 0.0, 13.02], [3.75, 7.49, 13.02], [0.0, 5.77, 13.02], [3.75, 3.12, 13.02], [0.0, 10.15, 13.02], [5.3, 5.31, 14.57], [5.95, 7.96, 14.57], [1.55, 7.96, 14.57], [2.2, 5.31, 14.57], [3.75, 9.28, 14.9], [0.0, 3.98, 14.9], [3.75, 3.98, 14.9], [0.0, 9.28, 14.9], [2.2, 2.65, 15.23], [1.55, 0.0, 15.23], [5.95, 0.0, 15.23], [5.3, 2.65, 15.23], [1.88, 6.63, 16.77], [5.63, 6.63, 16.77], [1.88, 1.33, 16.77], [5.63, 1.33, 16.77], [3.75, 7.96, 16.77], [0.0, 5.31, 16.77], [0.0, 2.19, 16.77], [3.75, 0.46, 16.77], [0.0, 8.42, 16.77], [3.75, 4.84, 16.77], [1.55, 0.0, 18.32], [2.2, 2.65, 18.32], [5.3, 2.65, 18.32], [5.95, 0.0, 18.32], [0.0, 3.98, 18.65], [3.75, 9.28, 18.65], [0.0, 9.28, 18.65], [3.75, 3.98, 18.65], [5.95, 7.96, 18.98], [5.3, 5.31, 18.98], [2.2, 5.31, 18.98], [1.55, 7.96, 18.98], [5.46, 1.5, 20.68], [1.74, 1.19, 20.38], [5.65, 6.6, 20.48], [1.84, 6.63, 20.51], [7.5, 2.66, 20.61], [3.71, 10.58, 20.54], [3.75, 7.49, 20.57], [0.0, 5.8, 20.42], [3.8, 3.14, 20.56], [0.16, 10.14, 20.55], [5.25, 5.28, 21.97], [5.95, 8.0, 21.95], [1.52, 7.99, 22.01], [2.2, 5.27, 22.02], [3.9, 9.07, 22.34], [7.72, 3.94, 22.59], [3.78, 4.0, 22.47], [7.51, 9.27, 22.43], [2.17, 2.79, 22.89], [1.52, 10.54, 23.04], [5.85, 10.53, 22.65], [5.11, 2.5, 22.84], [2.17, 6.54, 24.19], [5.68, 6.46, 24.1], [1.77, 1.44, 24.32], [5.72, 1.16, 24.33], [4.1, 7.85, 24.28], [0.53, 4.98, 24.63], [-0.06, 2.24, 24.03], [3.67, 0.98, 24.9], [7.28, 8.34, 24.3], [3.78, 5.03, 24.28], [1.64, 1.98, 26.34], [5.68, 2.22, 26.6], [5.22, 9.4, 28.0], [7.32, 9.65, 25.85], [5.81, 6.21, 26.35], [2.11, 6.48, 26.45], [7.29, 7.27, 37.89], [1.66, 4.61, 37.76], [7.29, 4.61, 35.46], [1.66, 7.26, 35.54], [7.29, 7.27, 33.01], [1.66, 4.62, 33.01], [7.36, 4.58, 30.46], [2.0, 7.25, 30.48], [0.26, 5.33, 26.68], [2.21, 3.72, 28.46], [7.29, 1.96, 37.89], [1.66, 9.92, 37.76], [7.29, 9.92, 35.46], [1.66, 1.96, 35.54], [7.29, 1.96, 33.01], [1.66, 9.92, 33.01], [7.27, 9.89, 30.6], [1.58, 1.89, 30.55], [7.44, 1.67, 27.66], [1.57, 9.41, 28.19], [3.54, 7.27, 37.89], [5.41, 4.61, 37.76], [3.54, 4.61, 35.46], [5.41, 7.26, 35.54], [3.53, 7.27, 33.01], [5.41, 4.62, 33.01], [3.62, 4.6, 30.71], [5.07, 7.34, 30.6], [3.98, 6.47, 27.43], [5.18, 3.81, 28.42], [3.54, 1.96, 37.89], [5.41, 9.92, 37.76], [3.54, 9.92, 35.46], [5.41, 1.96, 35.54], [3.53, 1.96, 33.01], [5.41, 9.92, 33.01], [3.45, 9.99, 30.54], [5.5, 1.95, 30.59], [3.71, 1.46, 27.03], [7.24, 7.3, 28.99]], "largest_force_eV_per_A": 0.06}, "notes_on_the_results": {"warnings": ["Bi₂Sn₂O₇'s bare levels, and so the dipole, are those of its partly filled plane, and may be far from a real surface's. So may the line-up, where the crystals hardly bond.", "The joined cell has rearranged, moving an atom of O in Bi₂Sn₂O₇ by 2.4 Å and an atom of Ag in YAg by 3.3 Å, and another search could end elsewhere.", "The crystals have begun to react or mix, and the values include that. These atoms have lost at least half of their shortest bonds to their own crystal, and are bonded to the other: 4 O of Bi₂Sn₂O₇ (from Sn to Y), 1 Bi of Bi₂Sn₂O₇ (from O to Ag), 1 Sn of Bi₂Sn₂O₇ (from O to Ag) and 1 Y of YAg (from Ag to O).", "The comparison with measurements had no search of the whole zone, and took every spin–orbit shift from r²SCAN, so it doesn't test how the edges of Bi₂Sn₂O₇ are found here."]}, "run_times": ["structure search with the learned potential PET-MAD and D3 (150 atoms): 603 s on 16 vCPUs (Intel Xeon).", "r²SCAN+rVV10 potentials and edges of a bulk crystal in our DFT code (22 atoms): 18 s on 16 vCPUs (AMD EPYC).", "HSE06 band edges of a bulk crystal in our DFT code (22 atoms): 12 s on 60 vCPUs (AMD EPYC).", "r²SCAN+rVV10 relaxation of a slab in our DFT code, 3 runs (40 to 150 atoms): 37 to 814 s each on 16 vCPUs (AMD EPYC, Intel Xeon).", "r²SCAN+rVV10 single point of a slab in our DFT code, 3 runs (40 to 150 atoms): 73 to 387 s each on 16 vCPUs (AMD EPYC, Intel Xeon).", "HSE06 band edges of Bi₂Sn₂O₇, at listed points and over the zone, in our DFT code (22 atoms): 24 s on 16 vCPUs (AMD EPYC).", "HSE06 band edges of Bi₂Sn₂O₇ over the zone, without and with spin–orbit coupling, each started from r²SCAN, in our DFT code (22 atoms): 488 s on 16 vCPUs (Intel Xeon)."]}